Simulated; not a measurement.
{"series": "Wet etching by H₂F₃⁻, with 3 further water molecules: Si(OH)₃ bound to N", "what_changes": "the group that leaves", "about": "These values are gathered from the members' own records, and the series may have further members that aren't given here. A pair of members is compared in the methods that have both. The methods disagree on it if two put it in opposite orders, each by more than any stated margin, and it's otherwise too close to tell if one is within that margin. Signs are counted likewise. A percentage is null where the mean size is within the margin. Agreement between methods doesn't show that they're right.", "quantities": [{"quantity": "the free-energy barrier at 25 °C, in kJ/mol, as the largest rise from the separate reactants, their complex or an intermediate", "methods_and_checks": ["Each cluster is a free molecule, whose name gives the bond that breaks after a dash, or as atoms 1 and 2 of its SMILES, and one step's rate isn't a film's etch rate. The functionals' values are def2-TZVPD single points by PySCF 2.15.1, in SMD water unless another continuum is named, on B3LYP-D4's structures, which a learned potential proposed, and with B3LYP-D4's vibrations. Any CCSD(T) is Psi4 1.11's DLPNO, with MP2's correction to the basis limit and ωB97M-V's solvation. The separate reactants are the cluster alone, and the etchant with its waters, each at 1 mol/L but for water, which is pure. Every method's barrier is along the path whose top is the lowest found by ωB97M-V, though it may start from a minimum beside that path, and every method's highest free energy is on that same path, which needn't be the lowest by the other methods. These calculations missed their check against measurements. ωB97M-V's barriers are 13 kJ/mol (17%) off on average for molecules in water, and order 49 of 53 clearly different pairs rightly, but its differences are about as far off as the measured ones are large. Against films' etch rates it's 27 kJ/mol (30%) off for Si, Ge and their compounds, and 44 (54%) too low for metals' oxides. It orders only 24 of 35 clear pairs of films rightly, and wrongly makes nitride faster than silica in dilute HF, and Ge slower than Si in H₂O₂."], "members": [{"member": "Si(OH)₃–NH₂", "note": "Associative.", "ωB97M-V": 20.4, "PBE0-D3(BJ)": 28.9, "r²SCAN-D4": 22.8, "LC-ωPBE-D3(BJ)": 23.9, "CCSD(T)": 24.5, "ωB97M-V in C-PCM": 22.2}, {"member": "Si(OH)₃–NHSiH₃", "note": "Associative.", "ωB97M-V": 50.9, "PBE0-D3(BJ)": 56.6, "r²SCAN-D4": 43.8, "LC-ωPBE-D3(BJ)": 58.0, "ωB97M-V in C-PCM": 59.5}, {"member": "Si(OH)₃–N(SiH₃)₂", "note": "Associative.", "ωB97M-V": 50.2, "PBE0-D3(BJ)": 58.9, "r²SCAN-D4": 49.5, "LC-ωPBE-D3(BJ)": 59.3, "ωB97M-V in C-PCM": 62.0}, {"member": "Si(OH)₃–NHSi(OH)₃", "note": "Associative.", "ωB97M-V": 37.4, "PBE0-D3(BJ)": 40.2, "r²SCAN-D4": 37.6, "LC-ωPBE-D3(BJ)": 44.8, "ωB97M-V in C-PCM": 40.6}], "agreement": {"margin": 4.0, "all methods": {"on_each_member's_sign": {"agree": 4, "disagree": 0}, "on_each_pair's_order": {"agree": 5, "disagree": 0, "too_close_to_tell": 1}}, "PBE0-D3(BJ) against ωB97M-V": {"on_each_member's_sign": {"agree": 4, "disagree": 0}, "on_each_pair's_order": {"agree": 5, "disagree": 0, "too_close_to_tell": 1}, "mean_difference": 6.43, "mean_absolute_difference_as_percent_of_the_mean_size": 16.2, "mean_absolute_difference_in_changes_between_members_as_percent_of_their_mean_size": 19.7}, "r²SCAN-D4 against ωB97M-V": {"on_each_member's_sign": {"agree": 4, "disagree": 0}, "on_each_pair's_order": {"agree": 5, "disagree": 0, "too_close_to_tell": 1}, "mean_difference": -1.3, "mean_absolute_difference_as_percent_of_the_mean_size": 6.5, "mean_absolute_difference_in_changes_between_members_as_percent_of_their_mean_size": 28.2}, "LC-ωPBE-D3(BJ) against ωB97M-V": {"on_each_member's_sign": {"agree": 4, "disagree": 0}, "on_each_pair's_order": {"agree": 5, "disagree": 0, "too_close_to_tell": 1}, "mean_difference": 6.77, "mean_absolute_difference_as_percent_of_the_mean_size": 17.1, "mean_absolute_difference_in_changes_between_members_as_percent_of_their_mean_size": 16.4}, "ωB97M-V in C-PCM against ωB97M-V": {"on_each_member's_sign": {"agree": 4, "disagree": 0}, "on_each_pair's_order": {"agree": 5, "disagree": 0, "too_close_to_tell": 1}, "mean_difference": 6.35, "mean_absolute_difference_as_percent_of_the_mean_size": 16.0, "mean_absolute_difference_in_changes_between_members_as_percent_of_their_mean_size": 33.9}}}, {"quantity": "the path's highest free energy above the separate reactants at 25 °C, in kJ/mol", "methods_and_checks": ["Each cluster is a free molecule, whose name gives the bond that breaks after a dash, or as atoms 1 and 2 of its SMILES, and one step's rate isn't a film's etch rate. The functionals' values are def2-TZVPD single points by PySCF 2.15.1, in SMD water unless another continuum is named, on B3LYP-D4's structures, which a learned potential proposed, and with B3LYP-D4's vibrations. Any CCSD(T) is Psi4 1.11's DLPNO, with MP2's correction to the basis limit and ωB97M-V's solvation. The separate reactants are the cluster alone, and the etchant with its waters, each at 1 mol/L but for water, which is pure. Every method's barrier is along the path whose top is the lowest found by ωB97M-V, though it may start from a minimum beside that path, and every method's highest free energy is on that same path, which needn't be the lowest by the other methods. These calculations missed their check against measurements. ωB97M-V's barriers are 13 kJ/mol (17%) off on average for molecules in water, and order 49 of 53 clearly different pairs rightly, but its differences are about as far off as the measured ones are large. Against films' etch rates it's 27 kJ/mol (30%) off for Si, Ge and their compounds, and 44 (54%) too low for metals' oxides. It orders only 24 of 35 clear pairs of films rightly, and wrongly makes nitride faster than silica in dilute HF, and Ge slower than Si in H₂O₂."], "members": [{"member": "Si(OH)₃–NH₂", "ωB97M-V": 15.8, "PBE0-D3(BJ)": 17.3, "r²SCAN-D4": 2.9, "LC-ωPBE-D3(BJ)": 20.6, "CCSD(T)": 23.8, "ωB97M-V in C-PCM": 22.2}, {"member": "Si(OH)₃–NHSiH₃", "ωB97M-V": 50.9, "PBE0-D3(BJ)": 56.6, "r²SCAN-D4": 41.3, "LC-ωPBE-D3(BJ)": 58.0, "ωB97M-V in C-PCM": 59.5}, {"member": "Si(OH)₃–N(SiH₃)₂", "ωB97M-V": 50.2, "PBE0-D3(BJ)": 58.9, "r²SCAN-D4": 47.6, "LC-ωPBE-D3(BJ)": 59.3, "ωB97M-V in C-PCM": 62.0}, {"member": "Si(OH)₃–NHSi(OH)₃", "ωB97M-V": 37.4, "PBE0-D3(BJ)": 40.2, "r²SCAN-D4": 25.5, "LC-ωPBE-D3(BJ)": 44.8, "ωB97M-V in C-PCM": 40.6}], "agreement": {"margin": 4.0, "all methods": {"on_each_member's_sign": {"agree": 3, "disagree": 0, "too_close_to_tell": 1}, "on_each_pair's_order": {"agree": 5, "disagree": 0, "too_close_to_tell": 1}}, "PBE0-D3(BJ) against ωB97M-V": {"on_each_member's_sign": {"agree": 4, "disagree": 0}, "on_each_pair's_order": {"agree": 5, "disagree": 0, "too_close_to_tell": 1}, "mean_difference": 4.68, "mean_absolute_difference_as_percent_of_the_mean_size": 12.1, "mean_absolute_difference_in_changes_between_members_as_percent_of_their_mean_size": 20.7}, "r²SCAN-D4 against ωB97M-V": {"on_each_member's_sign": {"agree": 3, "disagree": 0, "too_close_to_tell": 1}, "on_each_pair's_order": {"agree": 5, "disagree": 0, "too_close_to_tell": 1}, "mean_difference": -9.25, "mean_absolute_difference_as_percent_of_the_mean_size": 24.0, "mean_absolute_difference_in_changes_between_members_as_percent_of_their_mean_size": 28.1}, "LC-ωPBE-D3(BJ) against ωB97M-V": {"on_each_member's_sign": {"agree": 4, "disagree": 0}, "on_each_pair's_order": {"agree": 5, "disagree": 0, "too_close_to_tell": 1}, "mean_difference": 7.1, "mean_absolute_difference_as_percent_of_the_mean_size": 18.4, "mean_absolute_difference_in_changes_between_members_as_percent_of_their_mean_size": 11.2}, "ωB97M-V in C-PCM against ωB97M-V": {"on_each_member's_sign": {"agree": 4, "disagree": 0}, "on_each_pair's_order": {"agree": 5, "disagree": 0, "too_close_to_tell": 1}, "mean_difference": 7.5, "mean_absolute_difference_as_percent_of_the_mean_size": 19.4, "mean_absolute_difference_in_changes_between_members_as_percent_of_their_mean_size": 23.7}}}]}